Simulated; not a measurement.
{"material": "P6₃/mmc MoTe₂(0001) on Fd-3m C(100)", "family": "junctions of semiconductors and insulators", "design": {"substrate": "C", "film": "MoTe2", "fit": 1}, "method": "One abrupt interface between two stoichiometric slabs in vacuum, at 0 K, with the film strained to the substrate. Indices are on the axes of each space group's standard setting. Each crystal was relaxed beforehand in r²SCAN+rVV10 in VASP. The learned potential PET-MAD ranked its faces and endings, and with D3 chose the arrangement, and but for magnetic metals and some other magnets set the film's thinning and inner displacements and each slab's far face, which DFT holds as they are. r²SCAN+rVV10 in our DFT code (PAW, 480 eV, dipole correction) relaxed up to 6 Å on each side of the interface, and the same atoms of each slab alone, for up to three pairs of endings. The values are those of the pair with the highest work of separation less the cost of its two cuts, which is the potential's less what the bare slabs gain in DFT. A bare slab of diamond, Si, Ge or SiC is then run again, as a single point, from parallel and opposed spins on its atoms that lack a fourth neighbour. If that lowers it by over 0.02 J/m², the joined cell is run from the same start. The bare slab is also started with 2 µB on any atom that has only two neighbours, and relaxed from that. A cell that spin lowers by over 0.005 J/m², and leaves with a force of over 0.3 eV/Å, is relaxed again with it, and each cell's lowest state counts. That is done for the first pair of endings, and for any other that trails it by less than the first's bare slabs gain plus 0.15 J/m², and their ranking then counts each joined cell's gain too. Band edges are those of the unstrained bulk crystals in HSE06, plus any spin–orbit shift, lined up by the atoms' potentials in each slab's middle, and followed to the interface along any field there. The spin–orbit shifts of MoTe₂ are from r²SCAN in VASP.", "check_against_measurements": {"summary": "The valence offsets were compared with published measurements on 103 pairs, whatever face was measured, and the conduction offsets on 40, many of them derived from measured gaps. They were 0.91 and 0.93 eV off (root mean square). Half of the valence offsets were within 0.38 eV, but 19 missed by over 1 eV, and the worst by 3.9 eV. Sorted afterwards, those with a face that is said to be made neutral by a partly filled plane, or with a warning of a field, did no better than predicting no change, and those with a gap of over 6 eV were about 1.2 eV off. The work and the dipole are unchecked. About a fifth of the library was added after this comparison: most of its magnets, ordered alloys and semimetals, every crystal of over 24 atoms, and those with Pr, Nd or a noble gas.", "properties": {"valence offset": {"bar": "missed, with a mean error in a change of 0.92 eV, against a bar of 0.35 and 1.76 for predicting no change", "least_change_taken_as_resolved": "0.95 eV"}, "conduction offset": {"bar": "missed, with a mean error in a change of 0.70 eV, against a bar of 0.35 and 1.42 for predicting no change", "least_change_taken_as_resolved": "0.95 eV"}}}, "known_limit": "Our DFT code often warns that a k-mesh, which is shifted off Γ, lacks the crystal's symmetry. For 107 bulk crystals with that warning, the HSE06 gaps were within 0.1 eV of VASP's. Its effect on the slabs is untested.", "warnings": ["Nothing tests how far the two crystals would react in time, or whether this interface could be grown. Other faces, endings or oxygen contents can give very different values."], "caution": "Some of these results are doubtful; see the notes after them.", "substrate": {"formula": "C", "space_group": "Fd-3m", "lattice_lengths_A": [3.559, 3.559, 3.559], "face": "(100)", "cells_in_the_ending": 1, "outer_planes_before_relaxing": "C, C at 0.9 Å, C at 1.8 Å, C at 2.7 Å", "hse06_gap_eV": 5.3, "r2scan_rvv10_gap_without_spin_orbit_coupling_eV": 4.34, "spin_orbit_coupling_included": false, "bare_ionisation_energy_eV": null, "bare_electron_affinity_eV": null}, "film": {"formula": "MoTe2", "space_group": "P6_3/mmc", "lattice_lengths_A": [3.546, 3.546, 14.239], "face": "(0001)", "cells_in_the_ending": 1, "outer_planes_before_relaxing": "Te, Mo at 1.8 Å", "on_the_relaxed_bare_face": "each element's outermost atom lies at a depth of 0.0 Å for Te and 1.8 Å for Mo", "note": "The lattice lengths are the unstrained crystal's, and the bare levels the strained film's.", "hse06_gap_eV": 1.19, "r2scan_rvv10_gap_without_spin_orbit_coupling_eV": 0.9, "spin_orbit_coupling_included": true, "bare_ionisation_energy_eV": 5.07, "bare_electron_affinity_eV": 3.88}, "fit": "3 cells of MoTe₂(0001) on 5 of C(100), with [11-20] along [001], in 31.7 Å² and 126 atoms; the film is strained by +0.4% and −3.4% in the plane and +1.4% along its normal", "values": {"valence_offset_eV": 0.79, "conduction_offset_eV": -3.33, "work_of_separation_J_per_m2": null, "shortest_distance_across_A": 2.33, "interface_dipole_eV": null, "alignment": "straddling (type I), with the lower conduction edge in MoTe₂ and the higher valence edge in MoTe₂"}, "standard_errors": {}, "definitions": {"valence_offset_eV": "The film's valence edge less the substrate's.", "conduction_offset_eV": "The film's conduction edge less the substrate's.", "work_of_separation_J_per_m2": "The energy to part the interface into two relaxed slabs, with the film still strained.", "shortest_distance_across_A": "The shortest distance between an atom of the substrate and one of the film.", "interface_dipole_eV": "How far joining raises the film's levels against the substrate's, from where a common vacuum level puts them."}, "search": ["C ends, before relaxing and in one cell of its face, in C, C at 0.9 Å, C at 1.8 Å, C at 2.7 Å", "MoTe₂ ends, before relaxing and in one cell of its face, in Te, Mo at 1.8 Å", "the far face of C, away from the interface, is capped with hydrogen, which the count of atoms includes"], "other_endings": [], "bonding": "shortest distance across 2.33 Å (Te–C, the film's atom first); contacts within 1.17 times their covalent radii and 0.7 Å of both atoms' shortest: Te–C 18.9 per nm² at 2.33–2.49 Å", "structure": {"cell_A": [[2.516, 2.516, 0.0], [-7.549, 5.033, 0.0], [0.0, 0.0, 56.0]], "symbols": "C C C C C C C C C C C C C C C C H H C C C C C C C C C C C C C C C C H H C C C C C C C C C C C C C C C C H H C C C C C C C C C C C C C C C C H H C C C C C C C C C C C C C C C C H H Te Mo Te Te Mo Te Te Mo Te Te Mo Te Te Mo Te Te Mo Te Te Mo Te Te Mo Te Te Mo Te Te Mo Te Te Mo Te Te Mo Te", "substrate_atoms": 90, "positions_from_the_learned_potential_A": [[-4.88, 6.29, 8.07], [-5.04, 5.03, 8.91], [-3.78, 5.03, 9.81], [-3.77, 6.29, 10.69], [-5.03, 6.29, 11.58], [-5.03, 5.03, 12.46], [-3.77, 5.03, 13.35], [-3.77, 6.29, 14.24], [-5.03, 6.29, 15.13], [-5.03, 5.03, 16.02], [-3.77, 5.03, 16.91], [-3.78, 6.28, 17.81], [-5.05, 6.28, 18.7], [-5.07, 4.94, 19.55], [-3.86, 4.99, 20.55], [-4.37, 6.28, 21.17], [-5.28, 6.29, 7.05], [-3.88, 6.29, 7.82], [-2.37, 3.78, 8.07], [-2.52, 2.52, 8.91], [-1.26, 2.52, 9.81], [-1.26, 3.77, 10.69], [-2.52, 3.77, 11.58], [-2.52, 2.52, 12.46], [-1.26, 2.52, 13.35], [-1.26, 3.77, 14.24], [-2.52, 3.77, 15.13], [-2.52, 2.52, 16.02], [-1.26, 2.52, 16.91], [-1.25, 3.79, 17.81], [-2.51, 3.81, 18.7], [-2.48, 2.61, 19.56], [-1.23, 2.52, 20.49], [-0.67, 3.78, 21.17], [-2.76, 3.78, 7.05], [-1.36, 3.77, 7.82], [-4.88, 3.78, 8.07], [-2.52, 5.03, 8.91], [-1.26, 5.03, 9.81], [-3.77, 3.77, 10.69], [-5.03, 3.77, 11.58], [-2.52, 5.03, 12.46], [-1.26, 5.03, 13.35], [-3.77, 3.77, 14.24], [-5.03, 3.77, 15.13], [-2.52, 5.03, 16.02], [-1.26, 5.03, 16.91], [-3.78, 3.77, 17.8], [-5.04, 3.74, 18.7], [-2.51, 5.04, 19.64], [-3.71, 2.57, 20.57], [-3.7, 3.79, 21.4], [-5.28, 3.78, 7.05], [-3.88, 3.77, 7.82], [0.15, 1.26, 8.07], [2.51, 2.52, 8.91], [-6.29, 5.03, 9.81], [-6.29, 6.29, 10.69], [-0.0, 1.26, 11.58], [0.0, 0.0, 12.46], [-6.29, 5.03, 13.35], [1.26, 1.26, 14.24], [-0.0, 1.26, 15.13], [0.0, 0.0, 16.02], [-6.29, 5.03, 16.91], [-6.29, 6.29, 17.79], [-0.0, 1.26, 18.64], [-0.01, 0.09, 19.55], [-6.32, 5.02, 20.48], [-5.77, 6.29, 21.17], [-0.25, 1.26, 7.05], [1.15, 1.26, 7.82], [0.15, 3.78, 8.07], [-0.01, 2.52, 8.91], [1.26, 2.52, 9.81], [-1.26, 1.26, 10.69], [-0.0, 3.77, 11.58], [-0.0, 2.52, 12.46], [1.26, 2.52, 13.35], [-1.26, 1.26, 14.24], [-0.0, 3.77, 15.13], [-0.0, 2.52, 16.02], [1.26, 2.52, 16.91], [-1.26, 1.26, 17.79], [0.01, 3.78, 18.7], [0.01, 2.43, 19.56], [1.26, 2.52, 20.48], [-1.78, 1.26, 21.18], [-0.25, 3.78, 7.05], [-1.36, 1.26, 7.82], [-1.34, 5.04, 48.95], [-1.92, 3.1, 47.14], [-1.34, 5.04, 45.32], [-1.93, 3.11, 41.82], [-1.36, 5.05, 40.01], [-1.93, 3.11, 38.19], [-1.35, 5.05, 34.61], [-1.92, 3.11, 32.79], [-1.35, 5.05, 30.98], [-1.97, 3.16, 27.43], [-1.39, 5.1, 25.59], [-1.93, 3.15, 23.81], [-0.5, 1.69, 48.95], [1.44, 2.26, 47.14], [-0.5, 1.69, 45.32], [1.43, 2.27, 41.82], [-0.52, 1.7, 40.01], [1.43, 2.27, 38.19], [-0.51, 1.7, 34.61], [1.43, 2.27, 32.79], [-0.51, 1.7, 30.98], [1.44, 2.27, 27.48], [-0.54, 1.74, 25.7], [1.39, 2.31, 23.92], [-4.7, 5.88, 48.95], [-5.27, 3.94, 47.14], [-4.7, 5.88, 45.32], [-5.28, 3.95, 41.82], [-4.71, 5.89, 40.01], [-5.28, 3.95, 38.19], [-4.71, 5.89, 34.61], [-5.28, 3.95, 32.79], [-4.71, 5.89, 30.98], [-5.31, 3.96, 27.43], [-4.72, 5.88, 25.61], [-5.27, 3.97, 23.72]], "relaxed_positions_A": [[-4.88, 6.29, 8.07], [-5.04, 5.03, 8.91], [-3.78, 5.03, 9.81], [-3.77, 6.29, 10.69], [-5.03, 6.29, 11.58], [-5.03, 5.03, 12.46], [-3.77, 5.03, 13.35], [-3.77, 6.29, 14.24], [-5.03, 6.29, 15.13], [-5.03, 5.03, 16.02], [-3.77, 5.03, 16.91], [-3.78, 6.28, 17.81], [-5.03, 6.29, 18.69], [-5.05, 4.98, 19.57], [-3.82, 5.02, 20.53], [-4.24, 6.32, 21.24], [-5.28, 6.29, 7.05], [-3.88, 6.29, 7.82], [-2.37, 3.78, 8.07], [-2.52, 2.52, 8.91], [-1.26, 2.52, 9.81], [-1.26, 3.77, 10.69], [-2.52, 3.77, 11.58], [-2.52, 2.52, 12.46], [-1.26, 2.52, 13.35], [-1.26, 3.77, 14.24], [-2.52, 3.77, 15.13], [-2.52, 2.52, 16.02], [-1.26, 2.52, 16.91], [-1.26, 3.78, 17.81], [-2.51, 3.79, 18.71], [-2.5, 2.57, 19.58], [-1.24, 2.49, 20.49], [-0.79, 3.75, 21.28], [-2.76, 3.78, 7.05], [-1.36, 3.77, 7.82], [-4.88, 3.78, 8.07], [-2.52, 5.03, 8.91], [-1.26, 5.03, 9.81], [-3.77, 3.77, 10.69], [-5.03, 3.77, 11.58], [-2.52, 5.03, 12.46], [-1.26, 5.03, 13.35], [-3.77, 3.77, 14.24], [-5.03, 3.77, 15.13], [-2.52, 5.03, 16.02], [-1.26, 5.03, 16.91], [-3.77, 3.77, 17.81], [-5.03, 3.76, 18.7], [-2.51, 5.03, 19.64], [-3.73, 2.54, 20.55], [-3.78, 3.8, 21.43], [-5.28, 3.78, 7.05], [-3.88, 3.77, 7.82], [0.15, 1.26, 8.07], [2.51, 2.52, 8.91], [-6.29, 5.03, 9.81], [-6.29, 6.29, 10.69], [-0.0, 1.26, 11.58], [0.0, 0.0, 12.46], [-6.29, 5.03, 13.35], [1.26, 1.26, 14.24], [0.0, 1.26, 15.13], [0.0, 0.0, 16.02], [-6.29, 5.03, 16.91], [-6.28, 6.29, 17.79], [-0.0, 1.26, 18.64], [-0.0, 0.08, 19.55], [-6.31, 5.05, 20.48], [-5.83, 6.33, 21.26], [-0.25, 1.26, 7.05], [1.15, 1.26, 7.82], [0.15, 3.78, 8.07], [-0.01, 2.52, 8.91], [1.26, 2.52, 9.81], [-1.26, 1.26, 10.69], [-0.0, 3.77, 11.58], [0.0, 2.52, 12.46], [1.26, 2.52, 13.35], [-1.26, 1.26, 14.24], [0.0, 3.77, 15.13], [0.0, 2.52, 16.02], [1.26, 2.52, 16.91], [-1.27, 1.26, 17.79], [-0.0, 3.77, 18.7], [0.0, 2.44, 19.56], [1.26, 2.51, 20.44], [-1.71, 1.2, 21.27], [-0.25, 3.78, 7.05], [-1.36, 1.26, 7.82], [-1.46, 5.21, 48.36], [-2.04, 3.27, 46.55], [-1.46, 5.21, 44.74], [-2.05, 3.28, 41.24], [-1.48, 5.23, 39.42], [-2.05, 3.28, 37.6], [-1.47, 5.22, 34.02], [-2.04, 3.28, 32.2], [-1.47, 5.22, 30.39], [-2.09, 3.33, 26.87], [-1.52, 5.29, 25.06], [-2.07, 3.46, 23.2], [-0.62, 1.86, 48.36], [1.32, 2.43, 46.55], [-0.62, 1.86, 44.74], [1.31, 2.44, 41.24], [-0.64, 1.87, 39.42], [1.31, 2.44, 37.6], [-0.63, 1.87, 34.02], [1.31, 2.44, 32.2], [-0.63, 1.87, 30.39], [1.31, 2.52, 26.84], [-0.63, 2.01, 25.03], [1.31, 2.5, 23.31], [-4.82, 6.05, 48.36], [-5.39, 4.11, 46.55], [-4.82, 6.05, 44.74], [-5.4, 4.12, 41.24], [-4.83, 6.06, 39.42], [-5.4, 4.12, 37.6], [-4.83, 6.06, 34.02], [-5.4, 4.12, 32.2], [-4.83, 6.06, 30.39], [-5.48, 4.11, 26.89], [-4.88, 6.01, 25.07], [-5.47, 4.05, 23.17]], "largest_force_eV_per_A": 0.073}, "spins_of_the_dangling_bonds": ["from a start with parallel spins, and in our DFT code's spheres, the 5 atoms with dangling bonds on C's joining face keep 0.08 to 0.63 µB, of both signs, when it's bare, and next to none in the joined cell", "spin on the dangling bonds of its joining face lowers C's bare slab by 0.16 J/m², once it's relaxed again", "starting the dangling bonds with spin lowers the joined cell by next to nothing"], "notes_on_the_results": {"warnings": ["Alone, the slab of C has states deep in its gap, as a face that isn't fully reconstructed does. Its bare levels, the dipole and the work may therefore be far from a real surface's, and so may the line-up where the crystals hardly bond.", "The dangling bonds' spins were started only in the collinear ways that the method names, on structures that were found without them. r²SCAN often favours magnetism too much, and the real face may have none.", "The bare face of C has an atom with only two neighbours. Such an atom's two spins can lie parallel or paired at nearly the same energy, with quite different levels."], "why_null": "Values of bare_ionisation_energy_eV, bare_electron_affinity_eV, work_of_separation_J_per_m2 and interface_dipole_eV that aren't known to be sound are left out."}, "run_times": ["structure search with the learned potential PET-MAD and D3 (126 atoms): 517 s on 16 vCPUs (AMD EPYC).", "r²SCAN+rVV10 potentials and edges of a bulk crystal in our DFT code, 2 runs (2 to 6 atoms): 4 to 7 s each on 16 vCPUs (AMD EPYC).", "HSE06 band edges of a bulk crystal in our DFT code, 2 runs (2 to 6 atoms): 4 to 31 s each on 16 vCPUs (AMD EPYC, Intel Xeon).", "r²SCAN+rVV10 relaxation of a slab in our DFT code, 4 runs (36 to 126 atoms): 36 to 1,165 s each on 16 vCPUs (AMD EPYC).", "r²SCAN+rVV10 single point of a slab in our DFT code, 3 runs (36 to 126 atoms): 22 to 145 s each on 16 vCPUs (AMD EPYC).", "r²SCAN+rVV10 single point of a slab, from further starts of its spins, in our DFT code, 6 runs (90 to 126 atoms): 92 to 572 s each on 16 vCPUs (Intel Xeon).", "r²SCAN+rVV10 relaxation of a slab, from further starts of its spins, in our DFT code, 3 runs (90 atoms): 672 to 1,057 s each on 16 vCPUs (Intel Xeon).", "HSE06 band edges of C, at listed points and over the zone, in our DFT code (2 atoms): 6 s on 16 vCPUs (AMD EPYC).", "HSE06 band edges of MoTe₂, at listed points and over the zone, in our DFT code (6 atoms): 16 s on 16 vCPUs (AMD EPYC)."]}